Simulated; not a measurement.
{"material": "Fd-3m MgAl₂O₄(110) on F-43m SiGe(110)", "family": "junctions of semiconductors and insulators", "design": {"substrate": "SiGe", "film": "MgAl2O4", "fit": 1}, "method": "One abrupt interface between two stoichiometric slabs in vacuum, at 0 K, with the film strained to the substrate. Indices are on the axes of each space group's standard setting. Each crystal was relaxed beforehand in r²SCAN+rVV10 in VASP. The learned potential PET-MAD ranked its faces and endings, and with D3 chose the arrangement, and but for magnetic metals and some other magnets set the film's thinning and inner displacements and each slab's far face, which DFT holds as they are. r²SCAN+rVV10 in our DFT code (PAW, 480 eV, dipole correction) relaxed up to 6 Å on each side of the interface, and the same atoms of each slab alone, for up to three pairs of endings. The values are those of the pair with the highest work of separation less the cost of its two cuts, which is the potential's less what the bare slabs gain in DFT. Band edges are those of the unstrained bulk crystals in HSE06, plus any spin–orbit shift from r²SCAN in VASP, lined up by the atoms' potentials in each slab's middle, and followed to the interface along any field there.", "check_against_measurements": {"summary": "The valence offsets were compared with published measurements on 103 pairs, whatever face was measured, and the conduction offsets on 40, many of them derived from measured gaps. They were 0.91 and 0.93 eV off (root mean square). Half of the valence offsets were within 0.38 eV, but 19 missed by over 1 eV, and the worst by 3.9 eV. Sorted afterwards, those with a face that is said to be made neutral by a partly filled plane, or with a warning of a field, did no better than predicting no change, and those with a gap of over 6 eV were about 1.2 eV off. The work and the dipole are unchecked. About a fifth of the library was added after this comparison: most of its magnets, ordered alloys and semimetals, every crystal of over 24 atoms, and those with Pr, Nd or a noble gas.", "properties": {"valence offset": {"bar": "missed, with a mean error in a change of 0.92 eV, against a bar of 0.35 and 1.76 for predicting no change", "least_change_taken_as_resolved": "0.95 eV"}, "conduction offset": {"bar": "missed, with a mean error in a change of 0.70 eV, against a bar of 0.35 and 1.42 for predicting no change", "least_change_taken_as_resolved": "0.95 eV"}}}, "known_limit": "Our DFT code often warns that a k-mesh, which is shifted off Γ, lacks the crystal's symmetry. For 107 bulk crystals with that warning, the HSE06 gaps were within 0.1 eV of VASP's. Its effect on the slabs is untested.", "warnings": ["Nothing tests how far the two crystals would react in time, or whether this interface could be grown. Other faces, endings or oxygen contents can give very different values."], "caution": "Some of these results are doubtful; see the notes after them.", "substrate": {"formula": "SiGe", "space_group": "F-43m", "lattice_lengths_A": [5.53, 5.53, 5.53], "face": "(110)", "cells_in_the_ending": 1, "outer_planes_before_relaxing": "SiGe, SiGe at 2.0 Å", "on_the_relaxed_bare_face": "each element's outermost atom lies at a depth of 0.0 Å for Ge and 0.8 Å for Si", "hse06_gap_eV": 1.01, "r2scan_rvv10_gap_without_spin_orbit_coupling_eV": 0.72, "spin_orbit_coupling_included": true, "bare_ionisation_energy_eV": 5.16, "bare_electron_affinity_eV": 4.15}, "film": {"formula": "MgAl2O4", "space_group": "Fd-3m", "lattice_lengths_A": [8.062, 8.062, 8.062], "face": "(110)", "cells_in_the_ending": 1, "outer_planes_before_relaxing": "AlO, O at 0.3 Å, Mg₂Al₂O₄ at 1.6 Å, Al₂O₂ at 2.9 Å (the cut goes through a plane of Al₂O₂, and leaves it partly filled, with AlO)", "on_the_relaxed_bare_face": "each element's outermost atom lies at a depth of 0.0 Å for O, 0.4 Å for Al and 1.2 Å for Mg", "note": "The lattice lengths are the unstrained crystal's, and the bare levels the strained film's.", "hse06_gap_eV": 7.27, "r2scan_rvv10_gap_without_spin_orbit_coupling_eV": 6.22, "spin_orbit_coupling_included": false, "bare_ionisation_energy_eV": 8.09, "bare_electron_affinity_eV": 0.82}, "fit": "1 cell of MgAl₂O₄(110) on 2 of SiGe(110), with [1-10] along [001], in 43.3 Å² and 150 atoms; the film is strained by −3.0% and −3.0% in the plane and +2.0% along its normal", "values": {"valence_offset_eV": -4.65, "conduction_offset_eV": 1.61, "work_of_separation_J_per_m2": 1.44, "shortest_distance_across_A": 1.75, "interface_dipole_eV": -1.71, "alignment": "straddling (type I), with the lower conduction edge in SiGe and the higher valence edge in SiGe"}, "standard_errors": {}, "definitions": {"valence_offset_eV": "The film's valence edge less the substrate's.", "conduction_offset_eV": "The film's conduction edge less the substrate's.", "work_of_separation_J_per_m2": "The energy to part the interface into two relaxed slabs, with the film still strained.", "shortest_distance_across_A": "The shortest distance between an atom of the substrate and one of the film.", "interface_dipole_eV": "How far joining raises the film's levels against the substrate's, from where a common vacuum level puts them."}, "search": ["the learned potential PET-MAD, with D3's dispersion, relaxed 32 placings, and has a work of separation of 1.44 J/m² for this one", "SiGe ends, before relaxing and in one cell of its face, in SiGe, SiGe at 2.0 Å", "MgAl₂O₄ ends, before relaxing and in one cell of its face, in AlO, O at 0.3 Å, Mg₂Al₂O₄ at 1.6 Å, Al₂O₂ at 2.9 Å (the cut goes through a plane of Al₂O₂, and leaves it partly filled, with AlO)", "the far face of SiGe, away from the interface, is capped with hydrogen, which the count of atoms includes"], "other_endings": [], "bonding": "shortest distance across 1.75 Å (O–Si, the film's atom first); contacts within 1.17 times their covalent radii and 0.7 Å of both atoms' shortest: O–Si 4.6 per nm² at 1.75–1.87 Å, Al–Ge 2.3 per nm² at 2.75 Å, Mg–Ge 2.3 per nm² at 2.88 Å", "structure": {"cell_A": [[0.0, 5.53, 0.0], [-7.821, 0.0, 0.0], [0.0, 0.0, 57.6]], "symbols": "Ge Si Ge Si Ge Si Ge Si Ge Si Ge Si Ge Si Ge Si Ge Si Ge Si Ge Si Ge Si H H Ge Si Ge Si Ge Si Ge Si Ge Si Ge Si Ge Si Ge Si Ge Si Ge Si Ge Si Ge Si H H O Al O Mg Mg Al Al O O O O O O Al Al O O Mg Mg Al Al O O O O O O Al Al O O Mg Mg Al Al O O O O O O Al Al O O Mg Mg Al Al O O O O O O Al Al O O Mg Mg Al Al O O O O O O Al Al O O Mg Mg Al Al O O O O O O Al Al O O Mg Mg Al Al O O O O O Al O", "substrate_atoms": 52, "positions_from_the_learned_potential_A": [[-1.95, 2.75, 7.78], [-7.81, 1.4, 7.77], [-3.9, 0.0, 9.7], [-1.95, 4.15, 9.7], [-1.95, 2.77, 11.66], [-3.91, 1.38, 11.65], [-3.91, 0.0, 13.61], [-1.96, 4.15, 13.61], [-1.96, 2.77, 15.56], [-3.91, 1.38, 15.56], [-3.91, 5.53, 17.52], [-1.96, 4.15, 17.52], [-1.96, 2.77, 19.48], [-3.91, 1.38, 19.48], [-3.91, 0.0, 21.43], [-1.96, 4.15, 21.43], [-1.96, 2.77, 23.39], [-3.91, 1.38, 23.39], [-3.92, 5.53, 25.34], [-1.95, 4.15, 25.34], [-1.93, 2.74, 27.26], [-3.92, 1.4, 27.3], [-3.86, 0.17, 29.31], [-1.87, 4.28, 29.11], [-1.95, 3.64, 6.53], [-7.81, 0.52, 6.56], [-5.86, 2.75, 7.78], [-3.9, 1.4, 7.77], [-7.81, 0.0, 9.7], [-5.86, 4.15, 9.7], [-5.86, 2.77, 11.66], [-7.82, 1.38, 11.65], [0.0, 0.0, 13.61], [-5.87, 4.15, 13.61], [-5.87, 2.77, 15.56], [0.0, 1.38, 15.56], [0.0, 5.53, 17.52], [-5.87, 4.15, 17.52], [-5.87, 2.77, 19.48], [0.0, 1.38, 19.48], [0.0, 0.0, 21.43], [-5.87, 4.15, 21.43], [-5.87, 2.77, 23.39], [0.0, 1.38, 23.39], [-7.82, 5.53, 25.33], [-5.87, 4.13, 25.37], [-5.91, 2.76, 27.34], [-0.01, 1.31, 27.34], [-0.03, 0.26, 29.5], [-5.95, 4.32, 29.23], [-5.86, 3.64, 6.53], [-3.9, 0.52, 6.56], [-2.38, 4.2, 51.07], [-3.92, 3.52, 50.72], [-5.71, 3.49, 50.83], [-1.05, 3.43, 49.82], [-2.73, 0.37, 49.79], [-5.94, 2.09, 49.57], [-5.99, 4.65, 49.39], [-4.13, 4.67, 49.34], [-7.72, 4.86, 49.45], [-3.98, 1.95, 49.88], [-7.72, 1.92, 49.62], [-5.73, 3.28, 48.19], [-5.94, 0.66, 48.42], [-0.05, 0.67, 48.25], [-3.9, 3.44, 47.98], [-2.07, 3.4, 48.02], [-1.9, 0.63, 48.02], [-4.96, 0.65, 46.73], [-6.85, 3.4, 46.64], [-1.92, 4.79, 46.71], [-1.94, 2.01, 46.72], [-0.08, 1.86, 46.71], [-3.82, 2.16, 46.67], [-0.07, 4.96, 46.69], [-3.83, 4.66, 46.62], [-1.85, 0.64, 45.42], [-2.03, 3.4, 45.42], [-3.9, 3.4, 45.25], [-7.81, 0.64, 45.24], [-5.94, 0.64, 45.07], [-5.76, 3.4, 45.07], [-1.02, 3.4, 43.79], [-2.87, 0.64, 43.79], [-5.85, 2.02, 43.79], [-5.85, 4.79, 43.79], [-3.97, 4.64, 43.79], [-7.73, 4.93, 43.79], [-3.98, 2.17, 43.79], [-7.73, 1.87, 43.79], [-5.76, 3.4, 42.51], [-5.94, 0.64, 42.51], [-7.81, 0.64, 42.34], [-3.9, 3.4, 42.34], [-2.03, 3.4, 42.16], [-1.85, 0.64, 42.16], [-4.93, 0.64, 40.88], [-6.78, 3.4, 40.88], [-1.94, 4.79, 40.88], [-1.94, 2.02, 40.88], [-0.06, 1.87, 40.88], [-3.82, 2.17, 40.88], [-0.07, 4.94, 40.88], [-3.82, 4.64, 40.88], [-1.85, 0.64, 39.6], [-2.03, 3.4, 39.6], [-3.9, 3.4, 39.43], [-7.81, 0.64, 39.43], [-5.94, 0.64, 39.26], [-5.76, 3.4, 39.26], [-1.02, 3.4, 37.97], [-2.87, 0.64, 37.97], [-5.85, 2.02, 37.97], [-5.85, 4.79, 37.97], [-3.97, 4.64, 37.97], [-7.73, 4.93, 37.97], [-3.98, 2.17, 37.97], [-7.73, 1.87, 37.97], [-5.76, 3.4, 36.69], [-5.94, 0.64, 36.69], [-7.81, 0.64, 36.52], [-3.9, 3.4, 36.52], [-2.03, 3.4, 36.35], [-1.85, 0.64, 36.35], [-4.91, 0.64, 35.1], [-6.84, 3.4, 35.13], [-1.93, 4.79, 35.06], [-1.93, 2.01, 35.07], [-0.08, 1.85, 35.07], [-3.81, 2.16, 35.08], [-0.08, 4.95, 35.07], [-3.81, 4.64, 35.09], [-1.9, 0.64, 33.72], [-2.03, 3.4, 33.76], [-3.86, 3.4, 33.7], [-0.04, 0.64, 33.57], [-5.87, 0.65, 33.41], [-5.71, 3.39, 33.56], [-0.96, 3.38, 32.12], [-2.85, 0.66, 31.97], [-5.93, 2.09, 32.31], [-5.91, 4.73, 32.37], [-4.02, 4.66, 32.25], [-7.65, 4.85, 32.32], [-4.06, 2.16, 32.15], [-7.66, 1.92, 32.28], [-5.76, 3.48, 30.85], [-3.88, 3.46, 30.89], [-2.14, 3.34, 30.56]], "relaxed_positions_A": [[-1.95, 2.75, 7.78], [-7.81, 1.4, 7.77], [-3.9, 0.0, 9.7], [-1.95, 4.15, 9.7], [-1.95, 2.77, 11.66], [-3.91, 1.38, 11.65], [-3.91, 0.0, 13.61], [-1.96, 4.15, 13.61], [-1.96, 2.77, 15.56], [-3.91, 1.38, 15.56], [-3.91, 5.53, 17.52], [-1.96, 4.15, 17.52], [-1.96, 2.77, 19.48], [-3.91, 1.38, 19.48], [-3.91, 0.0, 21.43], [-1.96, 4.15, 21.43], [-1.96, 2.77, 23.39], [-3.91, 1.38, 23.39], [-3.92, 5.52, 25.34], [-1.95, 4.15, 25.33], [-1.94, 2.76, 27.28], [-3.92, 1.4, 27.27], [-3.9, 0.19, 29.33], [-1.89, 4.29, 29.1], [-1.95, 3.64, 6.53], [-7.81, 0.52, 6.56], [-5.86, 2.75, 7.78], [-3.9, 1.4, 7.77], [-7.81, 0.0, 9.7], [-5.86, 4.15, 9.7], [-5.86, 2.77, 11.66], [-7.82, 1.38, 11.65], [0.0, 0.0, 13.61], [-5.87, 4.15, 13.61], [-5.87, 2.77, 15.56], [0.0, 1.38, 15.56], [0.0, 5.53, 17.52], [-5.87, 4.15, 17.52], [-5.87, 2.77, 19.48], [0.0, 1.38, 19.48], [0.0, 0.0, 21.43], [-5.87, 4.15, 21.43], [-5.87, 2.77, 23.39], [0.0, 1.38, 23.39], [-7.82, 5.54, 25.34], [-5.88, 4.14, 25.36], [-5.89, 2.76, 27.35], [-0.0, 1.34, 27.33], [-0.04, 0.27, 29.49], [-5.98, 4.32, 29.2], [-5.86, 3.64, 6.53], [-3.9, 0.52, 6.56], [-2.37, 4.2, 51.1], [-3.91, 3.52, 50.74], [-5.7, 3.5, 50.85], [-1.04, 3.44, 49.85], [-2.72, 0.38, 49.82], [-5.93, 2.1, 49.59], [-5.98, 4.66, 49.42], [-4.13, 4.68, 49.36], [-7.71, 4.87, 49.48], [-3.97, 1.95, 49.91], [-7.71, 1.93, 49.65], [-5.72, 3.29, 48.22], [-5.94, 0.67, 48.44], [-0.04, 0.68, 48.27], [-3.89, 3.45, 48.01], [-2.06, 3.41, 48.04], [-1.89, 0.64, 48.05], [-4.96, 0.66, 46.76], [-6.85, 3.4, 46.67], [-1.91, 4.8, 46.73], [-1.93, 2.02, 46.75], [-0.08, 1.86, 46.74], [-3.81, 2.16, 46.7], [-0.06, 4.96, 46.71], [-3.82, 4.67, 46.65], [-1.84, 0.64, 45.44], [-2.02, 3.41, 45.44], [-3.89, 3.41, 45.27], [-7.8, 0.64, 45.27], [-5.94, 0.64, 45.1], [-5.75, 3.41, 45.1], [-1.01, 3.41, 43.82], [-2.86, 0.65, 43.82], [-5.84, 2.03, 43.82], [-5.84, 4.79, 43.82], [-3.97, 4.64, 43.82], [-7.72, 4.94, 43.82], [-3.97, 2.18, 43.82], [-7.72, 1.88, 43.82], [-5.75, 3.41, 42.53], [-5.94, 0.64, 42.53], [-7.8, 0.64, 42.36], [-3.89, 3.41, 42.36], [-2.03, 3.41, 42.19], [-1.84, 0.64, 42.19], [-4.92, 0.64, 40.91], [-6.77, 3.41, 40.91], [-1.93, 4.79, 40.91], [-1.93, 2.03, 40.91], [-0.06, 1.88, 40.91], [-3.81, 2.17, 40.91], [-0.06, 4.94, 40.91], [-3.81, 4.64, 40.91], [-1.84, 0.64, 39.63], [-2.02, 3.41, 39.63], [-3.89, 3.41, 39.45], [-7.8, 0.64, 39.45], [-5.94, 0.64, 39.28], [-5.75, 3.41, 39.28], [-1.01, 3.41, 38.0], [-2.86, 0.65, 38.0], [-5.84, 2.03, 38.0], [-5.84, 4.79, 38.0], [-3.97, 4.64, 38.0], [-7.72, 4.94, 38.0], [-3.97, 2.18, 38.0], [-7.72, 1.88, 38.0], [-5.75, 3.41, 36.72], [-5.94, 0.64, 36.72], [-7.8, 0.64, 36.55], [-3.89, 3.41, 36.55], [-2.03, 3.41, 36.37], [-1.84, 0.64, 36.37], [-4.91, 0.65, 35.1], [-6.83, 3.41, 35.12], [-1.93, 4.8, 35.07], [-1.93, 2.02, 35.08], [-0.06, 1.86, 35.1], [-3.8, 2.17, 35.11], [-0.06, 4.96, 35.1], [-3.8, 4.65, 35.11], [-1.89, 0.65, 33.75], [-2.02, 3.4, 33.78], [-3.86, 3.41, 33.7], [-0.02, 0.65, 33.58], [-5.86, 0.66, 33.41], [-5.7, 3.4, 33.56], [-0.96, 3.4, 32.1], [-2.83, 0.67, 31.96], [-5.92, 2.1, 32.3], [-5.91, 4.74, 32.36], [-4.0, 4.68, 32.27], [-7.65, 4.86, 32.35], [-4.04, 2.18, 32.19], [-7.66, 1.94, 32.32], [-5.75, 3.47, 30.85], [-3.88, 3.47, 30.9], [-2.15, 3.35, 30.55]], "largest_force_eV_per_A": 0.064}, "notes_on_the_results": {"warnings": ["Alone, the slab of SiGe has states deep in its gap, as a face that isn't fully reconstructed does. Its bare levels, the dipole and the work may therefore be far from a real surface's, and so may the line-up where the crystals hardly bond.", "MgAl₂O₄'s bare levels, and so the dipole, are those of its partly filled plane, and may be far from a real surface's. So may the line-up, where the crystals hardly bond."]}, "run_times": ["structure search with the learned potential PET-MAD and D3 (150 atoms): 387 s on 16 vCPUs (AMD EPYC).", "r²SCAN+rVV10 potentials and edges of a bulk crystal in our DFT code, 2 runs (2 to 14 atoms): 3 to 4 s each on 16 vCPUs (AMD EPYC).", "HSE06 band edges of a bulk crystal in our DFT code, 2 runs (2 to 14 atoms): 4 to 11 s each on 16 vCPUs (AMD EPYC, Intel Xeon).", "r²SCAN+rVV10 relaxation of a slab in our DFT code, 3 runs (52 to 150 atoms): 30 to 437 s each on 16 vCPUs (AMD EPYC, Intel Xeon).", "r²SCAN+rVV10 single point of a slab in our DFT code, 3 runs (52 to 150 atoms): 25 to 195 s each on 16 vCPUs (AMD EPYC)."]}